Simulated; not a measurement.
{"formula": "Fr2CeAg2Te4", "space_group": "C2/m", "property": "Bader charges", "method": {"name": "r²SCAN+rVV10, with Bader's analysis of the density", "program": "our DFT code", "known_error": "In our tests on over 100 crystals, our DFT code's and VASP's mean charges of an element differed by 0.01 e in the median, and by about 0.3 e at most, in perchlorates, where our DFT code's match a calculation with all the electrons."}, "notes": ["Sites are numbered by element in the order of the structure's list, and are given only where an element's atoms differ by 0.05 e or more.", "A Bader charge is not an oxidation state: in a salt it's usually smaller, and in an alloy it also counts how the atoms share the space.", "Our own script averages the atoms' charges, and gives any maximum of the density on a bond between two like atoms of a non-metal or metalloid to those atoms.", "The values leave out spin–orbit coupling.", "The remaining notes are on the crystal's structure and ground state.", "Nearly all the compounds of Fr from which the hull is built are copies of like elements' compounds, so a missing competing phase is likelier than usual.", "r²SCAN leaves the 4f electron of trivalent Ce at the Fermi level, which can make an insulator a metal. A partly filled 4f shell has several states in r²SCAN, and a calculation can end in one that is up to 0.1 eV per atom above the lowest.", "The ground state's two gaps alone don't show whether spin–orbit coupling has inverted the bands.", "r²SCAN+rVV10 puts Cu's and Ag's filled d levels too high, so such a compound's gap is typically 0.6 to 1.1 eV too narrow, and can close."], "caution": "The crystal's structure or ground state is in some doubt; see the notes after the results.", "structure": {"cell": {"a": 16.531, "b": 4.569, "c": 9.057, "beta": 108.02}, "sites": [["Fr", "4i", 0.136, 0, 0.5668], ["Ag", "4i", 0.3193, 0, 0.0164], ["Ce", "2a", 0, 0, 0], ["Te", "4i", 0.1922, 0, 0.1751], ["Te", "4i", 0.4855, 0, 0.2258]], "relaxed_in": "r²SCAN+rVV10", "starting_structure": "a guess, made by putting other elements into another crystal's structure, with its cell estimated from like compounds, by learned potentials and a fit to DFT's volumes"}, "values": {"mean_charges_e": {"Fr": 0.76, "Ag": 0.1, "Ce": 1.7, "Te": -0.86}, "charges_of_unlike_sites_e": {"Te1": -0.76, "Te2": -0.95}, "mean_basin_volumes_Å3": {"Fr": 43.3, "Ag": 22.6, "Ce": 21.3, "Te": 43.0}}, "ground_state": {"method": "r²SCAN+rVV10", "program": "our DFT code", "energy_above_hull_meV_per_atom": 0, "magnetic_order": "none"}, "notes_on_the_results": {"notes": ["The remaining notes are on the crystal's structure and ground state.", "Its Ce comes out tetravalent, with no moment, which is doubtful in a compound without N, O, F or Cl: in our tests Ce was trivalent in all 30 such compounds that had a gap and a measured structure, though most of their formulas ask for that. So the real crystal, if it exists, may have moments on Ce, and then a narrower gap or none, whatever the method's usual error."]}, "run_times": {"this_property": ["Our DFT code, r²SCAN+rVV10 single point with Bader charges (9 atoms, 135 k-points): 16 s on 16 vCPUs (AMD EPYC)."]}}